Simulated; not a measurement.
{"material": "Ia-3 Dy₂O₃(110) on Cmcm SnSe(010)", "family": "junctions of semiconductors and insulators", "design": {"substrate": "SnSe Cmcm", "film": "Dy2O3", "fit": 1}, "method": "One abrupt interface between two stoichiometric slabs in vacuum, at 0 K, with the film strained to the substrate. Indices are on the axes of each space group's standard setting. Each crystal was relaxed beforehand in r²SCAN+rVV10 in VASP. The learned potential PET-MAD ranked its faces and endings, and with D3 chose the arrangement, and but for magnetic metals and some other magnets set the film's thinning and inner displacements and each slab's far face, which DFT holds as they are. r²SCAN+rVV10 in our DFT code (PAW, 480 eV, dipole correction) relaxed up to 6 Å on each side of the interface, and the same atoms of each slab alone, for up to three pairs of endings. The values are those of the pair with the highest work of separation less the cost of its two cuts, which is the potential's less what the bare slabs gain in DFT. Band edges are those of the unstrained bulk crystals in HSE06, plus any spin–orbit shift from r²SCAN in VASP, lined up by the atoms' potentials in each slab's middle, and followed to the interface along any field there.", "check_against_measurements": {"summary": "The valence offsets were compared with published measurements on 103 pairs, whatever face was measured, and the conduction offsets on 40, many of them derived from measured gaps. They were 0.91 and 0.93 eV off (root mean square). Half of the valence offsets were within 0.38 eV, but 19 missed by over 1 eV, and the worst by 3.9 eV. Sorted afterwards, those with a face that is said to be made neutral by a partly filled plane, or with a warning of a field, did no better than predicting no change, and those with a gap of over 6 eV were about 1.2 eV off. The work and the dipole are unchecked. About a fifth of the library was added after this comparison: most of its magnets, ordered alloys and semimetals, every crystal of over 24 atoms, and those with Pr, Nd or a noble gas.", "properties": {"valence offset": {"bar": "missed, with a mean error in a change of 0.92 eV, against a bar of 0.35 and 1.76 for predicting no change", "least_change_taken_as_resolved": "0.95 eV"}, "conduction offset": {"bar": "missed, with a mean error in a change of 0.70 eV, against a bar of 0.35 and 1.42 for predicting no change", "least_change_taken_as_resolved": "0.95 eV"}}}, "known_limit": "Where our DFT code holds a lanthanide's 4f shell in the core, it uses pslibrary's PAW files with an added f projector. That projector was set by agreement with VASP, so a repeat in VASP isn't wholly independent. Our DFT code often warns that a k-mesh, which is shifted off Γ, lacks the crystal's symmetry. For 107 bulk crystals with that warning, the HSE06 gaps were within 0.1 eV of VASP's. Its effect on the slabs is untested.", "warnings": ["The 4f electrons of Dy are held in the core, as for a trivalent atom, by pslibrary's PAW files with an added f projector that was set by agreement with VASP.", "Only those faces of Dy₂O₃ that have small cells were tried, so it may have one of lower energy.", "Nothing tests how far the two crystals would react in time, or whether this interface could be grown. Other faces, endings or oxygen contents can give very different values."], "substrate": {"formula": "SnSe", "space_group": "Cmcm", "lattice_lengths_A": [4.255, 11.738, 4.228], "face": "(010)", "cells_in_the_ending": 1, "outer_planes_before_relaxing": "SnSe, SnSe at 2.8 Å", "on_the_relaxed_bare_face": "each element's outermost atom lies at a depth of 0.0 Å for Sn and 0.3 Å for Se", "hse06_gap_eV": 0.49, "r2scan_rvv10_gap_without_spin_orbit_coupling_eV": 0.32, "spin_orbit_coupling_included": true, "bare_ionisation_energy_eV": 4.43, "bare_electron_affinity_eV": 3.95}, "film": {"formula": "Dy2O3", "space_group": "Ia-3", "lattice_lengths_A": [10.57, 10.57, 10.57], "face": "(110)", "cells_in_the_ending": 1, "outer_planes_before_relaxing": "Dy₃O₃, DyO₃ at 0.4 Å, DyO₃ at 1.9 Å, Dy₃O₂ at 2.2 Å", "on_the_relaxed_bare_face": "each element's outermost atom lies at a depth of 0.0 Å for O and 0.1 Å for Dy", "note": "The lattice lengths are the unstrained crystal's, and the bare levels the strained film's.", "hse06_gap_eV": 5.49, "r2scan_rvv10_gap_without_spin_orbit_coupling_eV": 4.43, "spin_orbit_coupling_included": true, "bare_ionisation_energy_eV": 5.92, "bare_electron_affinity_eV": 0.43}, "fit": "2 cells of Dy₂O₃(110) on 9 of SnSe(010), with [1-1-1] along [201], in 161.9 Å² and 344 atoms; the film is strained by +4.3% and −1.7% in the plane and −0.9% along its normal", "values": {"valence_offset_eV": -2.77, "conduction_offset_eV": 2.23, "work_of_separation_J_per_m2": 0.74, "shortest_distance_across_A": 2.21, "interface_dipole_eV": -1.28, "alignment": "straddling (type I), with the lower conduction edge in SnSe and the higher valence edge in SnSe"}, "standard_errors": {"work_of_separation_J_per_m2": 0.02, "valence_offset_eV": 0.08, "conduction_offset_eV": 0.08, "interface_dipole_eV": 0.01, "shortest_distance_across_A": 0.03}, "definitions": {"valence_offset_eV": "The film's valence edge less the substrate's.", "conduction_offset_eV": "The film's conduction edge less the substrate's.", "work_of_separation_J_per_m2": "The energy to part the interface into two relaxed slabs, with the film still strained.", "shortest_distance_across_A": "The shortest distance between an atom of the substrate and one of the film.", "interface_dipole_eV": "How far joining raises the film's levels against the substrate's, from where a common vacuum level puts them.", "standard_errors": "Rough allowances for tied endings, a field in a slab, charge in r²SCAN's bands or a semimetal's gap on the k-mesh. They aren't statistical, and leave out the method's own error."}, "search": ["the learned potential PET-MAD, with D3's dispersion, relaxed 32 placings of 2 pairs of endings, and has a work of separation of 0.77 J/m² for this one", "SnSe ends, before relaxing and in one cell of its face, in SnSe, SnSe at 2.8 Å", "Dy₂O₃ ends, before relaxing and in one cell of its face, in Dy₃O₃, DyO₃ at 0.4 Å, DyO₃ at 1.9 Å, Dy₃O₂ at 2.2 Å", "the potential has no spin, and was given Y in place of Dy"], "other_endings": ["in the same DFT with Dy₂O₃ ending in DyO₃, Dy₃O₂ at 0.4 Å, O at 0.6 Å, Dy₃O₃ at 2.1 Å, which ranks 0.02 J/m² behind: valence offset −2.94 eV, conduction offset +2.07 eV, dipole −1.26 eV and work of separation 0.71 J/m², with a bare ionisation energy of 6.11 eV for Dy₂O₃ and O–Sn nearest across (its joined cell's furthest atom, of Sn, moved 0.92 Å)", "another pair of endings ties with the first, in this ranking or in the potential's alone, so its values could have come first"], "bonding": "shortest distance across 2.21 Å (O–Sn, the film's atom first); contacts within 1.17 times their covalent radii and 0.7 Å of both atoms' shortest: O–Sn 2.5 per nm² at 2.21–2.30 Å, Dy–Se 3.1 per nm² at 2.94–3.05 Å, Dy–Sn 3.1 per nm² at 3.19–3.33 Å", "structure": {"cell_A": [[4.228, 8.51, 0.0], [-16.914, 4.255, 0.0], [0.0, 0.0, 53.76]], "symbols": "Sn Se Se Sn Sn Se Se Sn Sn Se Se Sn Sn Se Se Sn Sn Se Se Sn Sn Se Se Sn Sn Se Se Sn Sn Se Se Sn Sn Se Se Sn Sn Se Se Sn Sn Se Se Sn Sn Se Se Sn Sn Se Se Sn Sn Se Se Sn Sn Se Se Sn Sn Se Se Sn Sn Se Se Sn Sn Se Se Sn Sn Se Se Sn Sn Se Se Sn Sn Se Se Sn Sn Se Se Sn Sn Se Se Sn Sn Se Se Sn Sn Se Se Sn Sn Se Se Sn Sn Se Se Sn Sn Se Se Sn Sn Se Se Sn Sn Se Se Sn Sn Se Se Sn Sn Se Se Sn Sn Se Se Sn Sn Se Se Sn Sn Se Se Sn Sn Se Se Sn O Dy O O Dy Dy O O Dy O Dy O O O Dy Dy O O O Dy O Dy O O Dy Dy O O Dy O Dy O O O Dy Dy O O O Dy O Dy O O Dy Dy O O Dy O Dy O O O Dy Dy O O O Dy O Dy O O Dy Dy O O Dy O Dy O O O Dy Dy O O O Dy O Dy O O Dy Dy O O Dy O Dy O O O Dy Dy O O O Dy O Dy O O Dy Dy O O Dy O Dy O O O Dy Dy O O O Dy O Dy O O Dy Dy O O Dy O Dy O O O Dy Dy O O O Dy O Dy O O Dy Dy O O Dy O Dy O O O Dy Dy O O O Dy O Dy O O Dy Dy O O Dy O Dy O O O Dy Dy O O O Dy O Dy O O Dy Dy O O Dy O Dy O O O Dy Dy O O O Dy", "substrate_atoms": 144, "positions_from_the_learned_potential_A": [[-11.76, 4.09, 6.73], [-9.49, 6.31, 6.98], [-11.61, 4.18, 9.43], [-9.67, 6.19, 9.68], [-11.63, 6.38, 12.67], [-9.51, 4.26, 12.91], [-11.63, 6.38, 15.37], [-9.51, 4.26, 15.62], [-11.63, 4.26, 18.54], [-9.51, 6.38, 18.78], [-11.63, 4.26, 21.24], [-9.51, 6.38, 21.49], [-11.84, 6.2, 24.47], [-9.59, 8.47, 24.74], [-11.55, 6.19, 27.21], [-9.36, 4.1, 27.18], [-11.76, 8.34, 6.73], [-9.49, 10.57, 6.98], [-11.61, 8.43, 9.43], [-9.67, 10.45, 9.68], [-11.63, 10.64, 12.67], [-9.51, 8.51, 12.91], [-11.63, 10.64, 15.37], [-9.51, 8.51, 15.62], [-11.63, 8.51, 18.54], [-9.51, 10.64, 18.78], [-11.63, 8.51, 21.24], [-9.51, 10.64, 21.49], [-11.91, 10.23, 24.45], [-13.78, 4.2, 24.86], [-11.63, 10.64, 27.27], [-9.23, 8.52, 27.33], [-7.54, 4.09, 6.73], [-5.26, 6.31, 6.98], [-7.38, 4.18, 9.43], [-5.44, 6.19, 9.68], [-7.4, 6.38, 12.67], [-5.29, 4.26, 12.91], [-7.4, 6.38, 15.37], [-5.29, 4.26, 15.62], [-7.4, 4.26, 18.54], [-5.29, 6.38, 18.78], [-7.4, 4.26, 21.24], [-5.29, 6.38, 21.49], [-7.45, 6.03, 24.33], [-5.41, 8.37, 24.64], [-7.48, 6.29, 27.05], [-5.44, 3.62, 27.25], [-7.54, 8.34, 6.73], [-5.26, 10.57, 6.98], [-7.38, 8.43, 9.43], [-5.44, 10.45, 9.68], [-7.4, 10.64, 12.67], [-5.29, 8.51, 12.91], [-7.4, 10.64, 15.37], [-5.29, 8.51, 15.62], [-7.4, 8.51, 18.54], [-5.29, 10.64, 18.78], [-7.4, 8.51, 21.24], [-5.29, 10.64, 21.49], [-7.49, 10.4, 24.35], [-9.52, 4.1, 24.57], [-7.42, 10.57, 27.05], [-5.31, 8.04, 27.27], [-3.31, 4.09, 6.73], [-1.04, 6.31, 6.98], [-3.16, 4.18, 9.43], [-1.21, 6.19, 9.68], [-3.17, 6.38, 12.67], [-1.06, 4.26, 12.91], [-3.17, 6.38, 15.37], [-1.06, 4.26, 15.62], [-3.17, 4.26, 18.54], [-1.06, 6.38, 18.78], [-3.17, 4.26, 21.24], [-1.06, 6.38, 21.49], [-3.17, 5.8, 24.46], [-1.14, 8.19, 24.63], [-3.33, 6.12, 27.25], [-1.06, 3.84, 27.69], [-3.31, 8.34, 6.73], [-5.26, 2.06, 6.98], [-3.16, 8.43, 9.43], [-5.44, 1.94, 9.68], [-7.4, 2.13, 12.67], [-1.06, 8.51, 12.91], [-7.4, 2.13, 15.37], [-1.06, 8.51, 15.62], [-3.17, 8.51, 18.54], [-5.29, 2.13, 18.78], [-3.17, 8.51, 21.24], [-5.29, 2.13, 21.49], [-3.23, 10.17, 24.35], [-5.41, 4.04, 24.65], [-3.25, 10.37, 27.05], [-1.25, 7.96, 27.29], [-15.99, 4.09, 6.73], [-13.72, 6.31, 6.98], [-15.84, 4.18, 9.43], [-13.89, 6.19, 9.68], [1.06, 2.13, 12.67], [-13.74, 4.26, 12.91], [1.06, 2.13, 15.37], [-13.74, 4.26, 15.62], [-15.86, 4.26, 18.54], [-13.74, 6.38, 18.78], [-15.86, 4.26, 21.24], [-13.74, 6.38, 21.49], [-16.03, 5.92, 24.5], [-13.75, 8.32, 24.81], [-15.87, 6.27, 27.29], [-13.5, 4.2, 27.53], [0.92, 4.09, 6.73], [-13.72, 10.57, 6.98], [1.07, 4.18, 9.43], [3.02, 6.19, 9.68], [1.06, 6.38, 12.67], [-13.74, 8.51, 12.91], [1.06, 6.38, 15.37], [-13.74, 8.51, 15.62], [1.06, 4.26, 18.54], [3.17, 6.38, 18.78], [1.06, 4.26, 21.24], [3.17, 6.38, 21.49], [0.95, 5.75, 24.56], [3.14, 8.29, 24.8], [0.87, 6.07, 27.29], [-13.42, 8.54, 28.42], [0.92, 8.34, 6.73], [-1.04, 2.06, 6.98], [1.07, 8.43, 9.43], [-1.21, 1.94, 9.68], [-3.17, 2.13, 12.67], [3.17, 8.51, 12.91], [-3.17, 2.13, 15.37], [3.17, 8.51, 15.62], [1.06, 8.51, 18.54], [-1.06, 2.13, 18.78], [1.06, 8.51, 21.24], [-1.06, 2.13, 21.49], [-3.16, 1.51, 24.54], [-1.16, 3.95, 24.59], [-3.33, 1.87, 27.32], [3.49, 8.43, 27.96], [-6.43, 8.27, 47.03], [-12.74, 4.65, 46.85], [-11.06, 3.29, 46.97], [-6.51, 4.47, 46.79], [-7.94, 9.79, 46.65], [-6.94, 2.35, 46.63], [-3.27, 8.71, 46.8], [-9.15, 7.92, 46.39], [-7.45, 6.43, 46.47], [-9.61, 11.4, 46.42], [-5.05, 8.65, 45.34], [-5.47, 2.38, 45.1], [-11.74, 5.3, 45.06], [-8.35, 2.33, 45.05], [-10.17, 3.61, 44.95], [-4.93, 4.62, 45.03], [-8.8, 5.45, 44.82], [-6.86, 9.93, 44.76], [-6.01, 6.6, 44.78], [-10.32, 7.14, 44.7], [-3.33, 5.1, 43.4], [-6.92, 2.09, 43.27], [-3.93, 8.55, 43.32], [-8.82, 7.9, 43.16], [-7.47, 6.05, 43.07], [-12.78, 4.99, 43.06], [-6.12, 4.22, 42.98], [-11.04, 3.57, 42.85], [-8.03, 10.02, 42.85], [-11.66, 7.03, 42.75], [-4.6, 5.0, 41.45], [-8.95, 5.52, 41.4], [-8.04, 2.19, 41.37], [-6.18, 6.69, 41.29], [-4.77, 8.53, 41.21], [-10.06, 7.5, 41.23], [-6.6, 9.78, 41.14], [-3.23, 6.81, 41.05], [-9.52, 9.72, 41.06], [-9.85, 3.45, 40.98], [-1.09, 9.31, 39.69], [-7.47, 5.8, 39.62], [-5.73, 4.29, 39.62], [-11.48, 3.47, 39.43], [-6.95, 2.33, 39.37], [-8.01, 9.78, 39.37], [-8.77, 7.58, 39.31], [-3.96, 8.89, 39.12], [-2.21, 7.38, 39.12], [-8.59, 3.87, 39.05], [-10.4, 7.6, 37.75], [-6.51, 9.84, 37.67], [-6.45, 6.36, 37.69], [-9.43, 9.78, 37.59], [-4.91, 4.65, 37.53], [-10.2, 3.55, 37.51], [-3.51, 6.49, 37.45], [-5.87, 2.48, 37.37], [-11.3, 5.53, 37.33], [-5.09, 8.17, 37.29], [-8.6, 4.04, 35.98], [-7.99, 9.55, 35.89], [-9.21, 7.48, 35.88], [-3.55, 8.95, 35.79], [-12.77, 4.99, 35.67], [-7.48, 6.06, 35.67], [-11.42, 3.16, 35.55], [-5.76, 4.63, 35.45], [-6.98, 2.56, 35.44], [-6.37, 8.07, 35.35], [-9.86, 3.94, 34.04], [-3.66, 6.57, 34.0], [-9.15, 9.65, 33.98], [-11.48, 5.65, 33.89], [-10.05, 7.45, 33.8], [-4.77, 8.59, 33.83], [-5.51, 2.34, 33.75], [-8.5, 5.78, 33.63], [-8.44, 2.29, 33.66], [-4.57, 4.51, 33.6], [-6.4, 8.29, 32.31], [-12.77, 4.73, 32.22], [-11.09, 3.21, 32.31], [-6.18, 4.54, 32.01], [-8.03, 9.77, 31.94], [-6.96, 2.3, 31.85], [-3.49, 8.62, 31.93], [-9.34, 7.86, 31.65], [-7.5, 6.3, 31.62], [-9.7, 11.31, 31.58], [-5.22, 8.73, 30.43], [-5.31, 2.44, 30.31], [-11.74, 5.31, 30.4], [-8.54, 2.28, 30.4], [-10.26, 3.51, 30.26], [-4.93, 4.66, 30.2], [-8.94, 5.39, 30.27], [-6.98, 9.99, 30.07], [-5.82, 6.61, 30.08], [-10.44, 6.9, 29.97], [-0.08, 1.89, 47.03], [-2.17, 6.78, 46.85], [-0.49, 5.42, 46.97], [-12.86, 10.85, 46.79], [-1.6, 3.41, 46.65], [-13.28, 8.74, 46.63], [-13.84, 6.58, 46.8], [-2.81, 1.53, 46.39], [3.12, 8.56, 46.47], [-3.26, 5.02, 46.42], [-15.62, 6.52, 45.34], [-11.82, 8.77, 45.1], [-1.17, 7.42, 45.06], [-14.69, 8.71, 45.05], [0.4, 5.74, 44.95], [-11.27, 11.0, 45.03], [1.77, 7.58, 44.82], [-0.52, 3.55, 44.76], [-16.58, 4.47, 44.78], [0.25, 9.27, 44.7], [-9.67, 11.48, 43.4], [-13.27, 8.47, 43.27], [-14.5, 6.42, 43.32], [-2.48, 1.51, 43.16], [3.1, 8.18, 43.07], [-2.21, 7.12, 43.06], [-12.47, 10.6, 42.98], [-0.47, 5.7, 42.85], [-1.69, 3.63, 42.85], [-1.09, 9.16, 42.75], [-10.94, 11.39, 41.45], [1.62, 7.65, 41.4], [-14.38, 8.57, 41.37], [-16.75, 4.56, 41.29], [-15.34, 6.4, 41.21], [-3.71, 1.12, 41.23], [-0.25, 3.39, 41.14], [-13.8, 4.69, 41.05], [-3.17, 3.34, 41.06], [0.72, 5.58, 40.98], [-11.66, 7.19, 39.69], [3.1, 7.92, 39.62], [-12.07, 10.67, 39.62], [-0.91, 5.6, 39.43], [-13.3, 8.72, 39.37], [-1.67, 3.4, 39.37], [-2.43, 1.2, 39.31], [-14.53, 6.76, 39.12], [-12.78, 5.26, 39.12], [1.98, 5.99, 39.05], [-4.06, 1.22, 37.75], [-0.17, 3.45, 37.67], [4.12, 8.49, 37.69], [-3.09, 3.4, 37.59], [-11.25, 11.03, 37.53], [0.37, 5.68, 37.51], [-14.08, 4.36, 37.45], [-12.21, 8.86, 37.37], [-0.73, 7.66, 37.33], [-15.66, 6.05, 37.29], [1.97, 6.17, 35.98], [-1.65, 3.17, 35.89], [-2.87, 1.1, 35.88], [-14.13, 6.83, 35.79], [-2.2, 7.12, 35.67], [3.09, 8.18, 35.67], [-0.84, 5.29, 35.55], [-12.1, 11.02, 35.45], [-13.32, 8.95, 35.44], [-0.03, 1.69, 35.35], [0.69, 6.07, 34.05], [-14.28, 4.46, 34.0], [-2.73, 3.27, 33.93], [-0.87, 7.75, 33.88], [-3.71, 1.09, 33.8], [-15.36, 6.44, 33.83], [-11.9, 8.71, 33.71], [2.1, 7.88, 33.63], [2.13, 4.4, 33.63], [-10.91, 10.88, 33.6], [-0.01, 1.9, 32.18], [-2.19, 6.89, 32.19], [-0.42, 5.32, 32.23], [-12.51, 10.83, 31.95], [-1.68, 3.42, 31.91], [-13.31, 8.64, 31.94], [-14.11, 6.5, 31.88], [-2.85, 1.45, 31.69], [3.08, 8.41, 31.7], [-3.29, 4.94, 31.56], [-15.75, 6.52, 30.35], [-11.92, 8.72, 30.05], [-1.03, 7.49, 30.41], [-14.74, 8.62, 30.18], [0.43, 5.81, 30.23], [-11.25, 10.92, 30.18], [1.76, 7.55, 30.25], [-0.58, 3.64, 29.88], [-16.47, 4.37, 29.92], [0.17, 9.22, 30.0]], "relaxed_positions_A": [[-11.76, 4.09, 6.73], [-9.49, 6.31, 6.98], [-11.61, 4.18, 9.43], [-9.67, 6.19, 9.68], [-11.63, 6.38, 12.67], [-9.51, 4.26, 12.91], [-11.63, 6.38, 15.37], [-9.51, 4.26, 15.62], [-11.63, 4.26, 18.54], [-9.51, 6.38, 18.78], [-11.63, 4.26, 21.24], [-9.51, 6.38, 21.49], [-11.8, 6.19, 24.48], [-9.58, 8.47, 24.74], [-11.55, 6.23, 27.22], [-9.32, 4.09, 27.18], [-11.76, 8.34, 6.73], [-9.49, 10.57, 6.98], [-11.61, 8.43, 9.43], [-9.67, 10.45, 9.68], [-11.63, 10.64, 12.67], [-9.51, 8.51, 12.91], [-11.63, 10.64, 15.37], [-9.51, 8.51, 15.62], [-11.63, 8.51, 18.54], [-9.51, 10.64, 18.78], [-11.63, 8.51, 21.24], [-9.51, 10.64, 21.49], [-11.91, 10.26, 24.46], [-13.76, 4.2, 24.89], [-11.64, 10.64, 27.29], [-9.19, 8.52, 27.33], [-7.54, 4.09, 6.73], [-5.26, 6.31, 6.98], [-7.38, 4.18, 9.43], [-5.44, 6.19, 9.68], [-7.4, 6.38, 12.67], [-5.29, 4.26, 12.91], [-7.4, 6.38, 15.37], [-5.29, 4.26, 15.62], [-7.4, 4.26, 18.54], [-5.29, 6.38, 18.78], [-7.4, 4.26, 21.24], [-5.29, 6.38, 21.49], [-7.44, 6.06, 24.31], [-5.4, 8.37, 24.62], [-7.47, 6.29, 27.04], [-5.43, 3.64, 27.23], [-7.54, 8.34, 6.73], [-5.26, 10.57, 6.98], [-7.38, 8.43, 9.43], [-5.44, 10.45, 9.68], [-7.4, 10.64, 12.67], [-5.29, 8.51, 12.91], [-7.4, 10.64, 15.37], [-5.29, 8.51, 15.62], [-7.4, 8.51, 18.54], [-5.29, 10.64, 18.78], [-7.4, 8.51, 21.24], [-5.29, 10.64, 21.49], [-7.48, 10.4, 24.32], [-9.55, 4.15, 24.56], [-7.4, 10.57, 27.04], [-5.3, 8.04, 27.25], [-3.31, 4.09, 6.73], [-1.04, 6.31, 6.98], [-3.16, 4.18, 9.43], [-1.21, 6.19, 9.68], [-3.17, 6.38, 12.67], [-1.06, 4.26, 12.91], [-3.17, 6.38, 15.37], [-1.06, 4.26, 15.62], [-3.17, 4.26, 18.54], [-1.06, 6.38, 18.78], [-3.17, 4.26, 21.24], [-1.06, 6.38, 21.49], [-3.16, 5.82, 24.47], [-1.16, 8.24, 24.61], [-3.32, 6.11, 27.27], [-1.03, 3.84, 27.7], [-3.31, 8.34, 6.73], [-5.26, 2.06, 6.98], [-3.16, 8.43, 9.43], [-5.44, 1.94, 9.68], [-7.4, 2.13, 12.67], [-1.06, 8.51, 12.91], [-7.4, 2.13, 15.37], [-1.06, 8.51, 15.62], [-3.17, 8.51, 18.54], [-5.29, 2.13, 18.78], [-3.17, 8.51, 21.24], [-5.29, 2.13, 21.49], [-3.21, 10.19, 24.32], [-5.4, 4.05, 24.61], [-3.26, 10.41, 27.03], [-1.25, 7.98, 27.28], [-15.99, 4.09, 6.73], [-13.72, 6.31, 6.98], [-15.84, 4.18, 9.43], [-13.89, 6.19, 9.68], [1.06, 2.13, 12.67], [-13.74, 4.26, 12.91], [1.06, 2.13, 15.37], [-13.74, 4.26, 15.62], [-15.86, 4.26, 18.54], [-13.74, 6.38, 18.78], [-15.86, 4.26, 21.24], [-13.74, 6.38, 21.49], [-16.01, 5.95, 24.52], [-13.77, 8.35, 24.74], [-15.86, 6.27, 27.31], [-13.45, 4.21, 27.56], [0.92, 4.09, 6.73], [-13.72, 10.57, 6.98], [1.07, 4.18, 9.43], [3.02, 6.19, 9.68], [1.06, 6.38, 12.67], [-13.74, 8.51, 12.91], [1.06, 6.38, 15.37], [-13.74, 8.51, 15.62], [1.06, 4.26, 18.54], [3.17, 6.38, 18.78], [1.06, 4.26, 21.24], [3.17, 6.38, 21.49], [0.98, 5.78, 24.57], [3.15, 8.31, 24.78], [0.86, 6.11, 27.31], [-13.41, 8.54, 28.43], [0.92, 8.34, 6.73], [-1.04, 2.06, 6.98], [1.07, 8.43, 9.43], [-1.21, 1.94, 9.68], [-3.17, 2.13, 12.67], [3.17, 8.51, 12.91], [-3.17, 2.13, 15.37], [3.17, 8.51, 15.62], [1.06, 8.51, 18.54], [-1.06, 2.13, 18.78], [1.06, 8.51, 21.24], [-1.06, 2.13, 21.49], [-3.14, 1.55, 24.55], [-1.14, 3.96, 24.56], [-3.33, 1.89, 27.33], [3.49, 8.43, 27.96], [-6.43, 8.27, 47.01], [-12.75, 4.65, 46.83], [-11.06, 3.29, 46.95], [-6.52, 4.47, 46.78], [-7.94, 9.79, 46.63], [-6.94, 2.35, 46.62], [-3.27, 8.71, 46.79], [-9.16, 7.92, 46.37], [-7.45, 6.43, 46.46], [-9.61, 11.4, 46.4], [-5.05, 8.65, 45.32], [-5.48, 2.38, 45.09], [-11.75, 5.3, 45.05], [-8.35, 2.33, 45.03], [-10.17, 3.61, 44.94], [-4.93, 4.62, 45.02], [-8.81, 5.45, 44.8], [-6.87, 9.93, 44.75], [-6.02, 6.6, 44.77], [-10.32, 7.14, 44.69], [-3.33, 5.1, 43.39], [-6.93, 2.09, 43.25], [-3.93, 8.55, 43.3], [-8.83, 7.9, 43.15], [-7.48, 6.05, 43.05], [-12.78, 4.99, 43.04], [-6.13, 4.22, 42.96], [-11.05, 3.57, 42.83], [-8.03, 10.02, 42.83], [-11.66, 7.03, 42.73], [-4.6, 5.0, 41.44], [-8.95, 5.52, 41.39], [-8.04, 2.19, 41.35], [-6.18, 6.69, 41.27], [-4.78, 8.53, 41.19], [-10.06, 7.5, 41.22], [-6.6, 9.78, 41.13], [-3.24, 6.81, 41.03], [-9.52, 9.72, 41.05], [-9.85, 3.45, 40.97], [-1.09, 9.31, 39.67], [-7.48, 5.8, 39.6], [-5.73, 4.29, 39.6], [-11.48, 3.47, 39.42], [-6.96, 2.33, 39.35], [-8.02, 9.78, 39.35], [-8.78, 7.58, 39.29], [-3.96, 8.89, 39.1], [-2.21, 7.38, 39.1], [-8.6, 3.87, 39.03], [-10.41, 7.6, 37.74], [-6.51, 9.84, 37.66], [-6.45, 6.36, 37.68], [-9.43, 9.78, 37.58], [-4.91, 4.65, 37.52], [-10.2, 3.55, 37.49], [-3.51, 6.49, 37.44], [-5.88, 2.48, 37.35], [-11.31, 5.53, 37.32], [-5.09, 8.17, 37.27], [-8.6, 4.04, 35.97], [-7.99, 9.55, 35.88], [-9.21, 7.48, 35.87], [-3.56, 8.95, 35.77], [-12.77, 4.99, 35.65], [-7.49, 6.06, 35.65], [-11.42, 3.16, 35.53], [-5.76, 4.63, 35.43], [-6.98, 2.56, 35.42], [-6.37, 8.07, 35.33], [-9.86, 3.95, 34.03], [-3.66, 6.57, 34.0], [-9.15, 9.64, 33.97], [-11.49, 5.65, 33.88], [-10.05, 7.45, 33.79], [-4.76, 8.59, 33.83], [-5.51, 2.34, 33.75], [-8.51, 5.77, 33.62], [-8.45, 2.28, 33.66], [-4.58, 4.5, 33.59], [-6.4, 8.3, 32.31], [-12.78, 4.72, 32.22], [-11.1, 3.2, 32.31], [-6.18, 4.53, 32.01], [-8.04, 9.76, 31.94], [-6.96, 2.29, 31.85], [-3.49, 8.62, 31.93], [-9.34, 7.85, 31.66], [-7.5, 6.3, 31.62], [-9.7, 11.31, 31.59], [-5.22, 8.73, 30.45], [-5.3, 2.44, 30.34], [-11.74, 5.32, 30.42], [-8.54, 2.29, 30.42], [-10.27, 3.5, 30.27], [-4.93, 4.65, 30.21], [-8.94, 5.38, 30.27], [-6.98, 9.98, 30.07], [-5.82, 6.6, 30.1], [-10.44, 6.9, 29.97], [-0.09, 1.89, 47.01], [-2.17, 6.78, 46.83], [-0.49, 5.42, 46.95], [-12.86, 10.85, 46.78], [-1.6, 3.41, 46.63], [-13.28, 8.74, 46.62], [-13.84, 6.58, 46.79], [-2.82, 1.53, 46.37], [3.12, 8.56, 46.46], [-3.27, 5.02, 46.4], [-15.62, 6.52, 45.32], [-11.82, 8.77, 45.09], [-1.17, 7.42, 45.05], [-14.69, 8.71, 45.03], [0.4, 5.74, 44.94], [-11.27, 11.0, 45.02], [1.76, 7.58, 44.8], [-0.53, 3.55, 44.75], [-16.59, 4.47, 44.77], [0.25, 9.27, 44.69], [-9.67, 11.48, 43.39], [-13.27, 8.47, 43.25], [-14.5, 6.42, 43.3], [-2.49, 1.51, 43.15], [3.1, 8.18, 43.05], [-2.21, 7.12, 43.04], [-12.47, 10.6, 42.96], [-0.48, 5.7, 42.83], [-1.69, 3.63, 42.83], [-1.09, 9.16, 42.73], [-10.94, 11.39, 41.44], [1.62, 7.65, 41.39], [-14.39, 8.57, 41.35], [-16.75, 4.56, 41.27], [-15.35, 6.4, 41.19], [-3.72, 1.12, 41.22], [-0.26, 3.39, 41.13], [-13.81, 4.69, 41.03], [-3.18, 3.34, 41.05], [0.72, 5.58, 40.97], [-11.66, 7.19, 39.67], [3.1, 7.92, 39.6], [-12.07, 10.67, 39.6], [-0.91, 5.6, 39.42], [-13.3, 8.72, 39.35], [-1.67, 3.4, 39.35], [-2.44, 1.2, 39.29], [-14.53, 6.76, 39.1], [-12.79, 5.26, 39.1], [1.97, 5.99, 39.03], [-4.07, 1.22, 37.74], [-0.17, 3.45, 37.66], [4.12, 8.49, 37.68], [-3.09, 3.4, 37.58], [-11.26, 11.03, 37.52], [0.37, 5.68, 37.49], [-14.08, 4.36, 37.44], [-12.22, 8.86, 37.35], [-0.74, 7.66, 37.32], [-15.66, 6.05, 37.27], [1.97, 6.17, 35.97], [-1.65, 3.17, 35.88], [-2.87, 1.1, 35.87], [-14.13, 6.83, 35.77], [-2.2, 7.12, 35.65], [3.08, 8.18, 35.65], [-0.85, 5.29, 35.53], [-12.11, 11.02, 35.43], [-13.32, 8.95, 35.42], [-0.03, 1.69, 35.33], [0.69, 6.08, 34.05], [-14.29, 4.46, 34.0], [-2.74, 3.26, 33.92], [-0.88, 7.75, 33.88], [-3.71, 1.09, 33.78], [-15.35, 6.44, 33.82], [-11.9, 8.71, 33.72], [2.09, 7.87, 33.63], [2.12, 4.4, 33.63], [-10.92, 10.87, 33.59], [-0.01, 1.91, 32.18], [-2.19, 6.88, 32.19], [-0.43, 5.32, 32.24], [-12.51, 10.83, 31.95], [-1.68, 3.42, 31.91], [-13.31, 8.63, 31.94], [-14.12, 6.49, 31.88], [-2.84, 1.44, 31.7], [3.09, 8.41, 31.71], [-3.29, 4.94, 31.57], [-15.75, 6.52, 30.35], [-11.92, 8.73, 30.06], [-1.03, 7.5, 30.42], [-14.75, 8.62, 30.19], [0.43, 5.8, 30.24], [-11.25, 10.92, 30.18], [1.76, 7.54, 30.27], [-0.59, 3.63, 29.89], [-16.48, 4.37, 29.93], [0.18, 9.22, 29.99]], "largest_force_eV_per_A": 0.053}, "run_times": ["structure search with the learned potential PET-MAD and D3 (344 atoms): 559 s on 16 vCPUs (Intel Xeon).", "r²SCAN+rVV10 potentials and edges of a bulk crystal in our DFT code, 2 runs (4 to 40 atoms): 6 to 9 s each on 16 vCPUs (AMD EPYC).", "HSE06 band edges of a bulk crystal in our DFT code (4 atoms): 9 s on 16 vCPUs (AMD EPYC).", "HSE06 band edges of a bulk crystal in our DFT code (40 atoms): 116 s on 60 vCPUs (AMD EPYC).", "r²SCAN+rVV10 relaxation of a slab in our DFT code, 3 runs (344 atoms): 1,634 to 3,821 s each on 60 vCPUs (Intel Xeon).", "r²SCAN+rVV10 single point of a slab in our DFT code, 2 runs (344 atoms): 812 to 1,061 s each on 60 vCPUs (Intel Xeon).", "r²SCAN+rVV10 relaxation of a slab in our DFT code, 3 runs (144 to 200 atoms): 331 to 376 s each on 16 vCPUs (Intel Xeon).", "r²SCAN+rVV10 single point of a slab in our DFT code, 3 runs (144 to 200 atoms): 131 to 343 s each on 16 vCPUs (AMD EPYC, Intel Xeon)."]}